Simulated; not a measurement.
{"series": "Wet etching by H₂O₂ with NH₃, as an oxidant, with 3 further water molecules: M–H with three M′H₃ groups", "what_changes": "the elements M and M′", "about": "These values are gathered from the members' own records, and the series may have further members that aren't given here. A pair of members is compared in the methods that have both. The methods disagree on it if two put it in opposite orders, each by more than any stated margin, and it's otherwise too close to tell if one is within that margin. Signs are counted likewise. A percentage is null where the mean size is within the margin. Agreement between methods doesn't show that they're right.", "quantities": [{"quantity": "the free-energy barrier at 25 °C, in kJ/mol, as the largest rise from the separate reactants, their complex or an intermediate", "methods_and_checks": ["Each cluster is a free molecule, whose name gives the bond that breaks after a dash, or as atoms 1 and 2 of its SMILES, and one step's rate isn't a film's etch rate. The functionals' values are def2-TZVPD single points by PySCF 2.15.1, in SMD water unless another continuum is named, on B3LYP-D4's structures, which a learned potential proposed, and with B3LYP-D4's vibrations. Any CCSD(T) is Psi4 1.11's DLPNO, with MP2's correction to the basis limit and ωB97M-V's solvation. The separate reactants are the cluster alone, and the etchant with its waters, each at 1 mol/L but for water, which is pure. Every method's barrier is along the path whose top is the lowest found by ωB97M-V, though it may start from a minimum beside that path, and every method's highest free energy is on that same path, which needn't be the lowest by the other methods. These calculations missed their check against measurements. ωB97M-V's barriers are 13 kJ/mol (17%) off on average for molecules in water, and order 49 of 53 clearly different pairs rightly, but its differences are about as far off as the measured ones are large. Against films' etch rates it's 27 kJ/mol (30%) off for Si, Ge and their compounds, and 44 (54%) too low for metals' oxides. It orders only 24 of 35 clear pairs of films rightly, and wrongly makes nitride faster than silica in dilute HF, and Ge slower than Si in H₂O₂.", "In our oxidations by peroxides, ωB97M-V is on average 14 kJ/mol (about 12% of the barrier) above CCSD(T) at 100 highest saddles whose O–O is over 1.7 Å, by up to 49, but on average level with it at 292 shorter ones. So a barrier with a long O–O is probably too high, and its choice between two mechanisms with unlike O–O lengths is unreliable.", "The products' complex is the lowest oxidised form that was found, which may lie further steps beyond the last saddle.", "The etchant's parts start together, and the cost of bringing them together from a dilute bath is left out."], "members": [{"member": "Si(SiH₃)₃–H", "note": "Oxidation in several steps. Its zero leaves out the coming together of NH₃ and H₂O₂ from a dilute bath, whose free energy is +3 kJ/mol by ωB97M-V at 1 mol/L, from three waters round each.", "ωB97M-V": 128.3, "PBE0-D3(BJ)": 109.4, "r²SCAN-D4": 76.9, "LC-ωPBE-D3(BJ)": 151.4, "ωB97M-V in C-PCM": 129.8}, {"member": "Si(GeH₃)₃–H", "note": "Oxidation in several steps. Its zero leaves out the coming together of NH₃ and H₂O₂ from a dilute bath, whose free energy is +3 kJ/mol by ωB97M-V at 1 mol/L, from three waters round each.", "ωB97M-V": 121.5, "PBE0-D3(BJ)": 103.9, "r²SCAN-D4": 68.1, "LC-ωPBE-D3(BJ)": 145.4, "ωB97M-V in C-PCM": 125.6}, {"member": "Ge(SiH₃)₃–H", "note": "Oxidation in one step. Its zero leaves out the coming together of NH₃ and H₂O₂ from a dilute bath, whose free energy is +3 kJ/mol by ωB97M-V at 1 mol/L, from three waters round each. Its record lists a doubt.", "ωB97M-V": 152.2, "PBE0-D3(BJ)": 122.9, "r²SCAN-D4": 88.1, "LC-ωPBE-D3(BJ)": 171.8, "ωB97M-V in C-PCM": 166.9}, {"member": "Ge(GeH₃)₃–H", "note": "Oxidation in one step. Its zero leaves out the coming together of NH₃ and H₂O₂ from a dilute bath, whose free energy is +3 kJ/mol by ωB97M-V at 1 mol/L, from three waters round each.", "ωB97M-V": 146.7, "PBE0-D3(BJ)": 120.0, "r²SCAN-D4": 86.4, "LC-ωPBE-D3(BJ)": 165.1, "ωB97M-V in C-PCM": 170.7}], "agreement": {"margin": 4.0, "all methods": {"on_each_member's_sign": {"agree": 4, "disagree": 0}, "on_each_pair's_order": {"agree": 5, "disagree": 0, "too_close_to_tell": 1}}, "PBE0-D3(BJ) against ωB97M-V": {"on_each_member's_sign": {"agree": 4, "disagree": 0}, "on_each_pair's_order": {"agree": 5, "disagree": 0, "too_close_to_tell": 1}, "mean_difference": -23.1, "mean_absolute_difference_as_percent_of_the_mean_size": 16.9, "mean_absolute_difference_in_changes_between_members_as_percent_of_their_mean_size": 38.8}, "r²SCAN-D4 against ωB97M-V": {"on_each_member's_sign": {"agree": 4, "disagree": 0}, "on_each_pair's_order": {"agree": 5, "disagree": 0, "too_close_to_tell": 1}, "mean_difference": -57.3, "mean_absolute_difference_as_percent_of_the_mean_size": 41.8, "mean_absolute_difference_in_changes_between_members_as_percent_of_their_mean_size": 40.7}, "LC-ωPBE-D3(BJ) against ωB97M-V": {"on_each_member's_sign": {"agree": 4, "disagree": 0}, "on_each_pair's_order": {"agree": 6, "disagree": 0}, "mean_difference": 21.3, "mean_absolute_difference_as_percent_of_the_mean_size": 15.5, "mean_absolute_difference_in_changes_between_members_as_percent_of_their_mean_size": 18.1}, "ωB97M-V in C-PCM against ωB97M-V": {"on_each_member's_sign": {"agree": 4, "disagree": 0}, "on_each_pair's_order": {"agree": 5, "disagree": 0, "too_close_to_tell": 1}, "mean_difference": 11.1, "mean_absolute_difference_as_percent_of_the_mean_size": 8.1, "mean_absolute_difference_in_changes_between_members_as_percent_of_their_mean_size": 70.7}}}, {"quantity": "the path's highest free energy above the separate reactants at 25 °C, in kJ/mol", "methods_and_checks": ["Each cluster is a free molecule, whose name gives the bond that breaks after a dash, or as atoms 1 and 2 of its SMILES, and one step's rate isn't a film's etch rate. The functionals' values are def2-TZVPD single points by PySCF 2.15.1, in SMD water unless another continuum is named, on B3LYP-D4's structures, which a learned potential proposed, and with B3LYP-D4's vibrations. Any CCSD(T) is Psi4 1.11's DLPNO, with MP2's correction to the basis limit and ωB97M-V's solvation. The separate reactants are the cluster alone, and the etchant with its waters, each at 1 mol/L but for water, which is pure. Every method's barrier is along the path whose top is the lowest found by ωB97M-V, though it may start from a minimum beside that path, and every method's highest free energy is on that same path, which needn't be the lowest by the other methods. These calculations missed their check against measurements. ωB97M-V's barriers are 13 kJ/mol (17%) off on average for molecules in water, and order 49 of 53 clearly different pairs rightly, but its differences are about as far off as the measured ones are large. Against films' etch rates it's 27 kJ/mol (30%) off for Si, Ge and their compounds, and 44 (54%) too low for metals' oxides. It orders only 24 of 35 clear pairs of films rightly, and wrongly makes nitride faster than silica in dilute HF, and Ge slower than Si in H₂O₂.", "In our oxidations by peroxides, ωB97M-V is on average 14 kJ/mol (about 12% of the barrier) above CCSD(T) at 100 highest saddles whose O–O is over 1.7 Å, by up to 49, but on average level with it at 292 shorter ones. So a barrier with a long O–O is probably too high, and its choice between two mechanisms with unlike O–O lengths is unreliable.", "The products' complex is the lowest oxidised form that was found, which may lie further steps beyond the last saddle.", "The etchant's parts start together, and the cost of bringing them together from a dilute bath is left out."], "members": [{"member": "Si(SiH₃)₃–H", "ωB97M-V": 128.3, "PBE0-D3(BJ)": 109.4, "r²SCAN-D4": 76.9, "LC-ωPBE-D3(BJ)": 151.4, "ωB97M-V in C-PCM": 129.8}, {"member": "Si(GeH₃)₃–H", "ωB97M-V": 121.5, "PBE0-D3(BJ)": 103.9, "r²SCAN-D4": 68.1, "LC-ωPBE-D3(BJ)": 145.4, "ωB97M-V in C-PCM": 125.6}, {"member": "Ge(SiH₃)₃–H", "ωB97M-V": 152.2, "PBE0-D3(BJ)": 122.9, "r²SCAN-D4": 88.1, "LC-ωPBE-D3(BJ)": 171.8, "ωB97M-V in C-PCM": 166.9}, {"member": "Ge(GeH₃)₃–H", "ωB97M-V": 146.7, "PBE0-D3(BJ)": 120.0, "r²SCAN-D4": 86.4, "LC-ωPBE-D3(BJ)": 165.1, "ωB97M-V in C-PCM": 170.7}], "agreement": {"margin": 4.0, "all methods": {"on_each_member's_sign": {"agree": 4, "disagree": 0}, "on_each_pair's_order": {"agree": 5, "disagree": 0, "too_close_to_tell": 1}}, "PBE0-D3(BJ) against ωB97M-V": {"on_each_member's_sign": {"agree": 4, "disagree": 0}, "on_each_pair's_order": {"agree": 5, "disagree": 0, "too_close_to_tell": 1}, "mean_difference": -23.1, "mean_absolute_difference_as_percent_of_the_mean_size": 16.9, "mean_absolute_difference_in_changes_between_members_as_percent_of_their_mean_size": 38.8}, "r²SCAN-D4 against ωB97M-V": {"on_each_member's_sign": {"agree": 4, "disagree": 0}, "on_each_pair's_order": {"agree": 5, "disagree": 0, "too_close_to_tell": 1}, "mean_difference": -57.3, "mean_absolute_difference_as_percent_of_the_mean_size": 41.8, "mean_absolute_difference_in_changes_between_members_as_percent_of_their_mean_size": 40.7}, "LC-ωPBE-D3(BJ) against ωB97M-V": {"on_each_member's_sign": {"agree": 4, "disagree": 0}, "on_each_pair's_order": {"agree": 6, "disagree": 0}, "mean_difference": 21.3, "mean_absolute_difference_as_percent_of_the_mean_size": 15.5, "mean_absolute_difference_in_changes_between_members_as_percent_of_their_mean_size": 18.1}, "ωB97M-V in C-PCM against ωB97M-V": {"on_each_member's_sign": {"agree": 4, "disagree": 0}, "on_each_pair's_order": {"agree": 5, "disagree": 0, "too_close_to_tell": 1}, "mean_difference": 11.1, "mean_absolute_difference_as_percent_of_the_mean_size": 8.1, "mean_absolute_difference_in_changes_between_members_as_percent_of_their_mean_size": 70.7}}}]}